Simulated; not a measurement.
{"property": "nucleation of a metal on a surface: a small cluster, flat against heaped", "metal": "Sb", "atoms": 3, "substrate": "bare Si(100), with buckled dimers (p(2×2))", "series": ["Sb clusters on bare Si(100), with buckled dimers (p(2×2)), by the number of atoms", "Clusters of 3 atoms on bare Si(100), with buckled dimers (p(2×2)), by the metal", "Clusters of 3 Sb atoms, by the substrate"], "slab": "The slab was cut from the bulk crystal, with 7 atomic layers and an H-capped back. The lowest 2 layers and their H are held. Its cell has 72 atoms. The p(2×2) buckling stands in for the real face's closely related c(4×2).", "method": "Plane-wave PAW DFT, with a dipole correction, a 2×2 k-mesh shifted off Γ and 0.03 eV of Gaussian smearing, from which the energies are extrapolated to none. r²SCAN+rVV10 (cutoff 510 eV) chose the structures. PBEsol (510 eV) and rev-vdW-DF2 (510 eV) relaxed those again wherever they give a value, with no wider search. All are on r²SCAN+rVV10's lattice. In the DFT code each final energy had a search for lower electronic states with collinear spins, which doesn't try every magnetic order. There is no spin–orbit, zero-point or thermal term, and no vibrations were calculated. The free atom is in each method's lowest state, which needn't be the real atom's.", "search": "The learned potentials PET-MAD-S v1.6.0 and PET-OMat-S v1.0.0 (with D3) and a third one relaxed 370 random, grown and altered starts, and any that split or came within 4.3 Å of its periodic image was dropped. r²SCAN+rVV10 at 450 eV on a 1×1 k-mesh shifted off Γ began to relax 11 of their low structures, and went on with 5, of which 3 had the full settings. A potential also chose some of the relaxations' steps, but every structure here ends on DFT's own forces (at most 0.06 eV/Å, or 0.08 in the other relaxed methods). In PBEsol and rev-vdW-DF2 the lone adatom is a lower one, at another site or spin than the one that is printed, from a separate search for its diffusion in the same cell. The clusters had no such search, so that is left out of the agreement on the binding's sign.", "definitions": "A cluster is heaped if an atom sits on top of others, or stands over 1.2 Å above one and clearly further from the slab, so an upright one counts. Any other is called flat, and can be tilted, puckered or even three-dimensional. Either may be a saddle. One under which a bond of the slab has parted counts apart, as reacted. Reactions, alloying and defects weren't searched for. But for their difference, the energies are of the lower of flat and heaped, and a positive binding is a gain.", "known_errors": "This method missed our own marks against measurements. In r²SCAN+rVV10, dimers' binding on metals had a median error of 47% (0.09 eV; always guessing the measured median gives 34%), too strong in 6 of 14, with the right sign in 10 of 11 changes over 0.1 eV. Lone atoms' binding, nearly all on metals, had a median error of 26% (0.53 eV; always guessing the measured median gives 15%), too strong in 21 of 26, with the right sign in 48 of 62 changes over 0.1 eV. Whether the flat cluster of six is the lower gave the observed wetting in 50 of 59 pairs, and wrongly said 'wets' in 9 and 'does not wet' in 0, while guessing that metals alone are wetted gets 50. No nitride, silica or passivated face was among these. A search of twice the effort from another seed, on 25 random pairs of this sort, ended over 0.1 eV lower for 8 of 129 structures and as much higher for 1 (by at most 1.2 eV, or 11% of that one's binding against free atoms). It found 6 forms that the first hadn't, and missed 3. With a denser mesh (and a metal one layer thicker) or a wider sheet, the binding per atom of 12 clusters of four against free atoms moved by at most 0.09 eV (2%). Heaped less flat moved by at most 0.11 eV (10% of its mean size), but for one case whose new search missed the lowest heap, by 2.0 eV.", "doubts": ["Some of these results are doubtful; see the notes after them."], "energies_eV": {"heaped less flat, for the whole cluster (positive if flat is lower)": {"r²SCAN+rVV10": 0.5, "PBEsol": 0.47, "rev-vdW-DF2": 0.48}, "binding per atom, against lone adatoms": {"r²SCAN+rVV10": 0.32, "PBEsol": 0.22, "rev-vdW-DF2": 0.38}, "binding of the last atom, against a lone adatom": {"r²SCAN+rVV10": -0.54, "PBEsol": -0.67, "rev-vdW-DF2": -0.36}, "binding per atom, against free atoms": {"r²SCAN+rVV10": 3.32, "PBEsol": 3.5, "rev-vdW-DF2": 3.35}}, "agreement_on_the_sign": {"heaped less flat, for the whole cluster (positive if flat is lower)": "all 3 methods agree"}, "structures_in_r²SCAN+rVV10": {"surface_cell_ang": [[10.87, 0.0], [0.0, 10.87]], "flat": {"shape": "planar", "raised_atoms": 0, "distances_between_neighbours_ang": [2.83, 2.9], "each_atom's_nearest_in_the_slab_ang": ["Si 2.69, Si 2.73", "Si 2.64", "Si 2.57"], "heights_over_the_clean_slab's_highest_atom_but_H_ang": [1.74, 2.25, 1.93], "largest_move_of_a_slab_atom_but_H_ang": 0.53, "atoms'_Hirshfeld_moments_muB": [0.0, 0.0, 0.8], "moment_of_the_cell_muB": 1.0, "highest_filled_and_lowest_empty_level_on_the_mesh_from_the_vacuum_eV": [-5.06, -4.36], "binding_within_the_cluster_lifted_off_and_frozen_eV": 3.67, "binding_of_that_frozen_cluster_to_the_slab_eV": 6.29, "distance_to_its_periodic_image_ang": 7.1, "atoms_from_its_middle_ang": ["Sb 1.77 -1.41 -0.23", "Sb 0.46 1.12 0.27", "Sb -2.23 0.28 -0.04"], "nearest_slab_atoms_ang": ["Si -1.71 -0.81 -2.31", "Si 1.01 1.66 -2.26", "Si 2.70 -0.02 -2.34", "Si 0.14 -2.34 -2.21"]}, "heaped": {"shape": "planar", "raised_atoms": 1, "distances_between_neighbours_ang": [2.82, 2.82], "each_atom's_nearest_in_the_slab_ang": ["Si 4.16", "Si 2.67, Si 2.68", "Si 2.67, Si 2.68"], "heights_over_the_clean_slab's_highest_atom_but_H_ang": [3.33, 1.53, 1.53], "largest_move_of_a_slab_atom_but_H_ang": 0.56, "atoms'_Hirshfeld_moments_muB": [0.8, 0.0, 0.0], "moment_of_the_cell_muB": 1.0, "highest_filled_and_lowest_empty_level_on_the_mesh_from_the_vacuum_eV": [-4.98, -4.3], "binding_within_the_cluster_lifted_off_and_frozen_eV": 3.94, "binding_of_that_frozen_cluster_to_the_slab_eV": 5.53, "distance_to_its_periodic_image_ang": 8.4, "atoms_from_its_middle_ang": ["Sb 0.00 0.00 1.20", "Sb -1.53 1.54 -0.60", "Sb 1.53 -1.54 -0.60"], "nearest_slab_atoms_ang": ["Si 2.01 0.35 -2.42", "Si -2.01 -0.35 -2.42", "Si 0.35 2.09 -2.42", "Si -0.35 -2.09 -2.42", "Si -1.23 1.25 -3.93", "Si 1.23 -1.25 -3.93"]}}, "lone_adatom": {"binding_against_the_free_atom_eV": {"r²SCAN+rVV10": 3.0, "PBEsol": 3.28, "rev-vdW-DF2": 2.97}, "in_r²SCAN+rVV10": {"each_atom's_nearest_in_the_slab_ang": ["Si 2.57, Si 2.59"], "heights_over_the_clean_slab's_highest_atom_but_H_ang": [1.91], "largest_move_of_a_slab_atom_but_H_ang": 0.46, "bader_charge_e": 0.05, "atoms'_Hirshfeld_moments_muB": [0.8], "moment_of_the_cell_muB": 1.0, "highest_filled_and_lowest_empty_level_on_the_mesh_from_the_vacuum_eV": [-5.07, -4.55]}}, "free_atom's_unpaired_electrons": {"r²SCAN+rVV10": 3.0, "PBEsol": 3.0, "rev-vdW-DF2": 3.0, "HSE06+D3(BJ)": 3.0}, "clean_slab_in_r²SCAN+rVV10": {"band_edges_from_the_vacuum_on_a_2x2_mesh_through_Gamma_eV": [-5.36, -4.98]}, "other_runs": "Those of the lone adatom, the clean slab and the other references are in this pair's record of two atoms, and each smaller cluster's in its own.", "notes_on_the_results": {"doubts": ["The lone adatom is only metastable. A separate search found one that stretches or opens a bond of the surface, and is more strongly bound by 0.18 eV in PBEsol (5% of its binding).", "The program questioned the state or energy of the lone adatom in HSE06+D3(BJ) (dispersion_reference_change), the flat cluster of 2 in HSE06+D3(BJ) (dispersion_reference_change) and the clean slab in HSE06+D3(BJ) (dispersion_reference_change)."]}, "run_times": ["relaxations with a learned potential, and not DFT, 4 runs (75 atoms): 1 to 13 s each on one shared H100.", "search for a cluster's structures on the learned potential PET-MAD-S v1.6.0 (75 atoms): 451 s on 8 vCPUs (AMD EPYC).", "search for a cluster's structures on the learned potential PET-OMat-S v1.0.0 (75 atoms): 384 s on 8 vCPUs (AMD EPYC).", "r²SCAN+rVV10 points of a first look at a cluster, in the DFT code, 6 runs (75 atoms): 42 to 84 s each on 8 vCPUs (AMD EPYC, AMD EPYC 9755, Intel Xeon).", "r²SCAN+rVV10 points of a first look at a cluster (first steps chosen on PET-OMat-S v1.0.0, corrected to them), in the DFT code, 2 runs (75 atoms): 72 to 91 s each on 8 vCPUs (AMD EPYC).", "r²SCAN+rVV10 points of a first look at a cluster (first steps chosen on PET-MAD-S v1.6.0, corrected to them), in the DFT code, 3 runs (75 atoms): 74 to 94 s each on 8 vCPUs (AMD EPYC, AMD EPYC 9755).", "r²SCAN+rVV10 points that relax a cluster, in the DFT code, 2 runs (75 atoms): 29 to 89 s each on 8 vCPUs (AMD EPYC, Intel Xeon).", "r²SCAN+rVV10 points that relax a cluster, with the search for lower states, in the DFT code, 3 runs (75 atoms): 113 to 215 s each on 16 vCPUs (AMD EPYC, Intel Xeon).", "PBEsol points that relax a cluster, with the search for lower states, in the DFT code, 2 runs (75 atoms): 57 to 75 s each on 16 vCPUs (AMD EPYC).", "rev-vdW-DF2 points that relax a cluster, with the search for lower states, in the DFT code, 2 runs (75 atoms): 63 to 77 s each on 16 vCPUs (AMD EPYC).", "r²SCAN+rVV10 single points of a cluster lifted off its slab, with the search for lower states, in the DFT code, 2 runs (3 atoms): 53 to 257 s each on 8 vCPUs (AMD EPYC, Intel Xeon)."]}